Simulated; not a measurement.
{"formula": "RaTi(BO3)2", "space_group": "R-3m", "property": "orbital make-up of the electronic states", "method": {"name": "r²SCAN, with Löwdin's projections of the states", "program": "our DFT code", "known_error": "In our tests on 61 crystals, our DFT code and VASP agreed within 0.05 eV on a centre and 1 point on a share nine times in ten, but another choice of orbitals often changes a share by 10 to 60% of itself, and typically moves a centre by 0.1 eV, or by 0.3 for an early metal's d and 0.7 for a metal's p."}, "notes": ["Our DFT code projects the states on free atoms' orbitals, made orthogonal by Löwdin's method, and our own script averages over energy, so counts and shares are approximate.", "A shell's centre is the mean energy of the middle 80% of its filled states, over all its element's atoms, and its marks are the means around their 10% and 90% points. Its count includes its share of the bonds, so a formally empty shell has one too.", "What a shell has below the lowest energy that is counted, as in the 2s bands of N, O and F, is left out, so its count can be short.", "Energies are from the valence-band top, and states are counted down to −12 eV. A shell may have gaps between its marks, so its centre is a mean and needn't be a level. Weight in a distant band can pull a mark far out, and the centre too.", "The shares of the highest filled and the lowest empty state are means over any states that are degenerate with them. Those within 0.3 eV can differ, since a flatter band nearby can outweigh that state.", "The rest of the states lies in shells that aren't named, such as most elements' outer s, or in no orbital, as between the atoms. Most metals' empty p shells aren't projected on, so their neighbours' counts and shares take in part of that weight.", "The empty d shell of Ra is projected on for the shares, and not for the counts.", "The d shell of Ra is wide enough to take in part of the neighbours' states, so its weight in the filled states can be too high.", "The values leave out spin–orbit coupling.", "The remaining notes are on the crystal's structure and ground state.", "Nearly all the compounds of Ra from which the hull is built are copies of like elements' compounds, so a missing competing phase is likelier than usual.", "The gap in r²SCAN is typically 20 to 30% too narrow, by our tests."], "structure": {"cell": {"a": 5.093, "c": 16.492}, "sites": [["Ra", "3a", 0, 0, 0], ["Ti", "3b", 0, 0, 0.5], ["B", "6c", 0, 0, 0.2336], ["O", "18h", 0.1552, 0.8448, 0.2366]], "relaxed_in": "r²SCAN", "starting_structure": "a guess, made by putting other elements into another crystal's structure, with its cell estimated from like compounds, by learned potentials and a fit to DFT's volumes"}, "values": {"filled_shells": {"Ti 3d": {"electrons_per_atom": 1.9, "centre_eV": -4.17, "lower_mark_eV": -6.8, "upper_mark_eV": -2.0}, "B 2p": {"electrons_per_atom": 1.0, "centre_eV": -4.9, "lower_mark_eV": -6.5, "upper_mark_eV": -3.3}, "O 2p": {"electrons_per_atom": 5.0, "centre_eV": -3.2, "lower_mark_eV": -6.4, "upper_mark_eV": -1.0}}, "shares_within_0.3_eV_of_the_valence_band_top_percent": {"O 2p": 99, "the rest": 1}, "shares_within_0.3_eV_of_the_conduction_band_bottom_percent": {"Ti 3d": 85, "O 2p": 6, "B 2p": 5, "Ra 6d": 1, "the rest": 2}, "shares_of_the_highest_filled_state_percent": {"O 2p": 100}, "shares_of_the_lowest_empty_state_percent": {"Ti 3d": 89, "B 2p": 6, "O 2p": 2, "Ra 6d": 1, "the rest": 2}}, "ground_state": {"method": "r²SCAN", "program": "our DFT code", "energy_above_hull_meV_per_atom": 0, "magnetic_order": "none"}, "notes_on_the_results": {"notes": ["The remaining notes are on the crystal's structure and ground state.", "The crystal's relaxation began in space group R-3 with 10 atoms in the primitive cell, and ended within 0.03 Å of the higher symmetry of space group R-3m."]}, "run_times": {"this_property": ["Our DFT code, r²SCAN single point with density of states, 2 runs (10 atoms, 6×6×6 k-mesh, 13×13×13 k-mesh for the density of states): 12 to 35 s each on 16 vCPUs (Intel Xeon).", "Of these, the runs added for the analysis of the shells (methods run: r²SCAN) used 3.2 vCPU-minutes.", "Of these, the runs added for the analysis of the band edges (methods run: r²SCAN) used 9.3 vCPU-minutes.", "A calculation may also rest on runs that weren't added for it."]}}